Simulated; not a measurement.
{"formula": "Ba3NbF10", "space_group": "Cmcm", "property": "a calculation that gave no result", "of": {"calculation": "magnetocrystalline anisotropy", "settings": {"functional": "r2SCAN", "self-consistent": false}}, "method": {"name": "magnetocrystalline anisotropy, for the crystal as relaxed in r²SCAN", "program": "dft"}, "notes": ["The remaining notes are on the crystal's structure and ground state.", "r²SCAN can choose the wrong magnetic order, or give one to a crystal that really has none."], "caution": "The crystal's structure or ground state is in some doubt; see the notes after the results.", "structure": {"cell": {"a": 10.992, "b": 13.168, "c": 6.066}, "sites": [["Ba", "4c", 0, 0.1127, 0.25], ["Ba", "8g", 0.2135, 0.3877, 0.25], ["Nb", "4c", 0, 0.6804, 0.25], ["F", "8e", 0.1387, 0, 0], ["F", "8f", 0, 0.3953, 0.0387], ["F", "8g", 0.1618, 0.5979, 0.25], ["F", "16h", 0.1172, 0.234, 0.5397]], "relaxed_in": "r²SCAN", "starting_structure": "a guess, made by putting other elements into another crystal's structure, and relaxing or resizing it with learned potentials"}, "ground_state": {"method": "r²SCAN", "program": "dft", "energy_above_hull_meV_per_atom": 0, "magnetic_order": "ferromagnetic", "kind_of_order_is_decided_in_this_method": false}, "notes_on_the_results": {"notes": ["The anisotropy is not settled, since the spins' response to spin–orbit coupling could not be solved in second variation. Self-consistent runs, which don't need that response, weren't made.", "The remaining notes are on the crystal's structure and ground state.", "The magnetic order is undecided, since the lowest states are too close to rank with confidence.", "The gap depends on the order: in r²SCAN and on the same k-points, another state, with opposed spins and no net moment, has a gap that is 0.06 eV wider.", "Without a U, the gap in r²SCAN of a compound with moments on an open d shell can be several times too narrow."]}, "run_times": {"this_calculation": ["r²SCAN single point with force-theorem magnetic anisotropy, stopped by an error (28 atoms, 36 k-points, spin-polarised): 55 s on 16 vCPUs (AMD EPYC).", "r²SCAN single point (28 atoms, 36 k-points, spin-polarised): 26 s on 16 vCPUs (AMD EPYC).", "pymatgen, Ewald sums of magnetic dipoles: 1 s on 4 vCPUs (Intel Xeon).", "Together these used 22 vCPU-minutes."]}}